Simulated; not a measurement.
{"material": "P4₃2₁2 SiO₂(100) on Fm-3m Na₂Te(111)", "family": "junctions of semiconductors and insulators", "design": {"substrate": "Na2Te", "film": "SiO2 P4_32_12", "fit": 1}, "method": "One abrupt interface between two stoichiometric slabs in vacuum, at 0 K, with the film strained to the substrate. Indices are on the axes of each space group's standard setting. Each crystal was relaxed beforehand in r²SCAN+rVV10 in VASP. The learned potential PET-MAD ranked its faces and endings, and with D3 chose the arrangement, and but for magnetic metals and some other magnets set the film's thinning and inner displacements and each slab's far face, which DFT holds as they are. r²SCAN+rVV10 in our DFT code (PAW, 480 eV, dipole correction) relaxed up to 6 Å on each side of the interface, and the same atoms of each slab alone, for up to three pairs of endings. The values are those of the pair with the highest work of separation less the cost of its two cuts, which is the potential's less what the bare slabs gain in DFT. Band edges are those of the unstrained bulk crystals in HSE06, plus any spin–orbit shift from r²SCAN in VASP, lined up by the atoms' potentials in each slab's middle, and followed to the interface along any field there.", "check_against_measurements": {"summary": "The valence offsets were compared with published measurements on 103 pairs, whatever face was measured, and the conduction offsets on 40, many of them derived from measured gaps. They were 0.91 and 0.93 eV off (root mean square). Half of the valence offsets were within 0.38 eV, but 19 missed by over 1 eV, and the worst by 3.9 eV. Sorted afterwards, those with a face that is said to be made neutral by a partly filled plane, or with a warning of a field, did no better than predicting no change, and those with a gap of over 6 eV were about 1.2 eV off. The work and the dipole are unchecked. About a fifth of the library was added after this comparison: most of its magnets, ordered alloys and semimetals, every crystal of over 24 atoms, and those with Pr, Nd or a noble gas.", "properties": {"valence offset": {"bar": "missed, with a mean error in a change of 0.92 eV, against a bar of 0.35 and 1.76 for predicting no change", "least_change_taken_as_resolved": "0.95 eV"}, "conduction offset": {"bar": "missed, with a mean error in a change of 0.70 eV, against a bar of 0.35 and 1.42 for predicting no change", "least_change_taken_as_resolved": "0.95 eV"}}}, "known_limit": "Our DFT code often warns that a k-mesh, which is shifted off Γ, lacks the crystal's symmetry. For 107 bulk crystals with that warning, the HSE06 gaps were within 0.1 eV of VASP's. Its effect on the slabs is untested.", "warnings": ["Only those faces of SiO₂ that have small cells were tried, so it may have one of lower energy.", "This form of SiO₂ is keatite, and not cristobalite.", "Nothing tests how far the two crystals would react in time, or whether this interface could be grown. Other faces, endings or oxygen contents can give very different values."], "caution": "Some of these results are doubtful; see the notes after them.", "substrate": {"formula": "Na2Te", "space_group": "Fm-3m", "lattice_lengths_A": [7.223, 7.223, 7.223], "face": "(111)", "cells_in_the_ending": 1, "outer_planes_before_relaxing": "Na, Te at 1.0 Å, Na at 2.1 Å", "on_the_relaxed_bare_face": "each element's outermost atom lies at a depth of 0.0 Å for Na and 0.8 Å for Te", "hse06_gap_eV": 2.72, "r2scan_rvv10_gap_without_spin_orbit_coupling_eV": 2.66, "spin_orbit_coupling_included": true, "bare_ionisation_energy_eV": 4.4, "bare_electron_affinity_eV": 1.68}, "film": {"formula": "SiO2", "space_group": "P4_32_12", "lattice_lengths_A": [7.518, 7.518, 8.595], "face": "(100)", "cells_in_the_ending": 1, "outer_planes_before_relaxing": "SiO, SiO₄ at 0.5 Å, SiO at 1.0 Å, SiO at 1.9 Å", "on_the_relaxed_bare_face": "each element's outermost atom lies at a depth of 0.0 Å for O and 1.2 Å for Si", "note": "The lattice lengths are the unstrained crystal's, and the bare levels the strained film's.", "hse06_gap_eV": 7.59, "r2scan_rvv10_gap_without_spin_orbit_coupling_eV": 6.26, "spin_orbit_coupling_included": false, "bare_ionisation_energy_eV": 10.94, "bare_electron_affinity_eV": 3.35}, "fit": "2 cells of SiO₂(100) on 6 of Na₂Te(111), with [001] along [1-21], in 135.6 Å² and 270 atoms; the film is strained by +2.9% and +1.9% in the plane and −1.5% along its normal", "values": {"valence_offset_eV": -3.73, "conduction_offset_eV": 1.14, "work_of_separation_J_per_m2": 1.25, "shortest_distance_across_A": 2.2, "interface_dipole_eV": 2.8, "alignment": "straddling (type I), with the lower conduction edge in Na₂Te and the higher valence edge in Na₂Te"}, "standard_errors": {}, "definitions": {"valence_offset_eV": "The film's valence edge less the substrate's.", "conduction_offset_eV": "The film's conduction edge less the substrate's.", "work_of_separation_J_per_m2": "The energy to part the interface into two relaxed slabs, with the film still strained.", "shortest_distance_across_A": "The shortest distance between an atom of the substrate and one of the film.", "interface_dipole_eV": "How far joining raises the film's levels against the substrate's, from where a common vacuum level puts them."}, "search": ["the learned potential PET-MAD, with D3's dispersion, relaxed 48 placings of 3 pairs of endings, and has a work of separation of 1.54 J/m² for this one", "Na₂Te ends, before relaxing and in one cell of its face, in Na, Te at 1.0 Å, Na at 2.1 Å", "SiO₂ ends, before relaxing and in one cell of its face, in SiO, SiO₄ at 0.5 Å, SiO at 1.0 Å, SiO at 1.9 Å", "SiO₂ is chiral, and the search may have laid it in either hand"], "other_endings": ["in the same DFT with SiO₂ ending in O, SiO at 1.4 Å, SiO₃ at 1.9 Å, SiO at 2.3 Å (the cut goes through a plane of Si₂O₄, and leaves it partly filled, with O), which ranks 0.32 J/m² behind: valence offset −2.94 eV, conduction offset +1.93 eV, dipole +5.40 eV and work of separation 0.99 J/m², with a bare ionisation energy of 12.74 eV for SiO₂ and O–Na nearest across (its joined cell's furthest atom, of Na, moved 3.58 Å; less sure, for a field in a slab, states deep in a bare slab's gap, a rearranged joined cell, a rearranged bare slab and the start of a reaction or of mixing)"], "bonding": "shortest distance across 2.20 Å (O–Na, the film's atom first); contacts within 1.17 times their covalent radii and 0.7 Å of both atoms' shortest: O–Na 12.5 per nm² at 2.20–2.69 Å, Si–Te 3.0 per nm² at 2.45–2.55 Å, Si–Na 1.5 per nm² at 2.98–3.03 Å", "structure": {"cell_A": [[0.0, 8.847, 0.0], [-15.323, 0.0, 0.0], [0.0, 0.0, 51.84]], "symbols": "Na Te Na Na Te Na Na Te Na Na Te Na Na Te Na Na Te Na Na Te Na Na Te Na Na Te Na Na Te Na Na Te Na Na Te Na Na Te Na Na Te Na Na Te Na Na Te Na Na Te Na Na Te Na Na Te Na Na Te Na Na Te Na Na Te Na Na Te Na Na Te Na Na Te Na Na Te Na Na Te Na Na Te Na Na Te Na Na Te Na O Si O O Si O O Si O O Si O O Si O O Si O O Si O O Si O O Si O O Si O O Si O O Si O O Si O O Si O O Si O O Si O O Si O O Si O O Si O O Si O O Si O O Si O O Si O O Si O O Si O O Si O O Si O O Si O O Si O O Si O O Si O O Si O O Si O O Si O O Si O O Si O O Si O O Si O O Si O O Si O O Si O O Si O O Si O O Si O O Si O O Si O O Si O O Si O O Si O O Si O O Si O O Si O O Si O O Si O O Si O O Si O O Si O O Si O O Si O O Si O", "substrate_atoms": 90, "positions_from_the_learned_potential_A": [[-7.66, 1.48, 6.78], [-10.21, 2.95, 7.65], [-10.21, 0.01, 8.75], [-10.22, 2.95, 10.81], [-10.22, 0.0, 11.86], [-7.66, 1.47, 12.9], [-10.22, 0.0, 14.99], [-7.66, 1.47, 16.03], [-10.22, 2.95, 17.07], [-7.66, 1.47, 19.16], [-10.22, 2.95, 20.2], [-10.22, 0.05, 21.2], [-10.17, 3.34, 23.61], [-10.25, 0.4, 24.21], [-8.27, 8.24, 26.64], [-10.21, 5.9, 6.78], [-12.77, 7.37, 7.65], [-12.76, 4.43, 8.75], [-12.77, 7.37, 10.81], [-12.77, 4.42, 11.86], [-10.22, 5.9, 12.9], [-12.77, 4.42, 14.99], [-10.22, 5.9, 16.03], [-12.77, 7.37, 17.07], [-10.22, 5.9, 19.16], [-12.77, 7.37, 20.2], [-12.84, 4.4, 21.06], [-12.69, 7.43, 23.27], [-12.67, 4.6, 25.08], [-11.28, 7.19, 26.26], [-2.55, 1.48, 6.78], [-5.1, 2.95, 7.65], [-5.1, 0.01, 8.75], [-5.11, 2.95, 10.81], [-5.11, 0.0, 11.86], [-2.55, 1.47, 12.9], [-5.11, 0.0, 14.99], [-2.55, 1.47, 16.03], [-5.11, 2.95, 17.07], [-2.55, 1.47, 19.16], [-5.11, 2.95, 20.2], [-5.05, 0.07, 21.24], [-6.77, 1.88, 24.86], [-5.03, 8.42, 24.11], [-2.48, 0.82, 25.56], [-5.11, 5.9, 6.78], [-7.66, 7.37, 7.65], [-7.65, 4.43, 8.75], [-7.67, 7.37, 10.81], [-7.66, 4.42, 11.86], [-5.11, 5.9, 12.9], [-7.66, 4.42, 14.99], [-5.11, 5.9, 16.03], [-7.66, 7.37, 17.07], [-5.11, 5.9, 19.16], [-7.66, 7.37, 20.2], [-7.6, 4.42, 20.99], [-7.77, 7.53, 23.31], [-7.99, 5.02, 25.33], [-5.0, 8.23, 27.05], [-12.77, 1.48, 6.78], [-15.32, 2.95, 7.65], [-15.32, 0.01, 8.75], [-0.0, 2.95, 10.81], [0.0, 0.0, 11.86], [-12.77, 1.47, 12.9], [0.0, 0.0, 14.99], [-12.77, 1.47, 16.03], [0.0, 2.95, 17.07], [-12.77, 1.47, 19.16], [0.0, 2.95, 20.2], [-0.08, 0.05, 21.41], [-13.46, 1.54, 24.81], [-0.04, 8.15, 24.35], [-11.03, 1.48, 27.12], [-15.32, 5.9, 6.78], [-2.55, 7.37, 7.65], [-2.55, 4.43, 8.75], [-2.56, 7.37, 10.81], [-2.55, 4.42, 11.86], [-0.0, 5.9, 12.9], [-2.55, 4.42, 14.99], [0.0, 5.9, 16.03], [-2.55, 7.37, 17.07], [0.0, 5.9, 19.16], [-2.55, 7.37, 20.2], [-2.55, 4.35, 20.96], [-2.57, 7.05, 23.34], [-2.39, 4.4, 25.64], [-14.95, 8.24, 27.33], [-10.44, 0.87, 45.06], [-7.8, 6.64, 43.85], [-6.25, 6.91, 44.09], [-6.52, 1.53, 44.39], [-4.8, 6.45, 43.63], [-3.58, 7.29, 44.03], [-8.74, 7.82, 44.12], [-10.21, 8.69, 43.98], [-8.24, 5.15, 43.62], [-4.75, 5.04, 42.98], [-6.41, 1.87, 42.9], [-4.96, 2.52, 42.36], [-7.58, 2.92, 42.31], [-8.63, 4.1, 42.35], [-10.24, 0.11, 42.38], [-10.18, 3.7, 42.52], [-4.07, 3.8, 42.08], [-6.55, 0.57, 41.88], [-8.48, 5.06, 41.07], [-10.59, 8.53, 40.88], [-4.51, 8.08, 40.79], [-4.22, 4.35, 40.58], [-6.08, 8.55, 40.64], [-6.98, 7.18, 40.69], [-9.66, 7.29, 40.38], [-8.32, 6.39, 40.18], [-10.26, 0.97, 39.99], [-6.32, 0.48, 39.24], [-4.4, 3.92, 39.03], [-5.75, 3.04, 38.83], [-10.74, 3.09, 38.61], [-9.81, 1.77, 38.66], [-8.14, 5.88, 38.67], [-8.25, 2.21, 38.68], [-6.71, 1.81, 38.41], [-4.49, 5.27, 38.15], [-10.13, 0.85, 37.38], [-7.92, 6.23, 37.12], [-6.37, 6.63, 36.86], [-6.49, 1.46, 36.86], [-4.81, 6.19, 36.87], [-3.88, 7.51, 36.92], [-8.88, 7.46, 36.7], [-10.22, 8.35, 36.51], [-8.31, 4.9, 36.3], [-4.47, 5.35, 35.53], [-6.39, 1.91, 35.32], [-5.05, 2.79, 35.12], [-7.72, 2.74, 34.91], [-8.64, 4.06, 34.96], [-10.32, 8.8, 34.97], [-10.2, 3.62, 34.97], [-4.09, 4.02, 34.71], [-6.31, 0.56, 34.45], [-8.32, 4.98, 33.68], [-10.54, 8.44, 33.42], [-4.42, 8.04, 33.16], [-4.3, 4.38, 33.16], [-5.98, 8.48, 33.17], [-6.91, 7.17, 33.22], [-9.58, 7.21, 33.0], [-8.24, 6.33, 32.8], [-10.16, 0.93, 32.59], [-6.35, 0.42, 31.81], [-4.48, 3.85, 31.66], [-5.84, 3.0, 31.62], [-10.74, 3.15, 31.24], [-9.86, 1.8, 31.26], [-8.05, 5.82, 31.27], [-8.28, 2.14, 31.2], [-6.72, 1.78, 31.04], [-4.63, 5.14, 30.71], [-10.32, 1.03, 29.9], [-7.91, 6.46, 29.81], [-6.34, 6.71, 29.42], [-6.3, 1.54, 29.49], [-4.8, 6.2, 29.53], [-3.78, 7.43, 29.66], [-8.7, 7.86, 29.81], [-10.18, 8.37, 29.3], [-8.61, 5.54, 28.66], [-4.47, 5.47, 28.1], [-6.51, 2.11, 28.0], [-5.13, 2.97, 27.6], [-7.79, 3.13, 28.1], [-8.74, 4.33, 27.58], [-10.23, 8.37, 27.73], [-10.32, 3.81, 27.56], [-3.93, 4.02, 27.63], [-6.73, 0.97, 26.94], [-2.78, 0.87, 45.06], [-0.14, 6.64, 43.85], [-13.91, 6.91, 44.09], [-14.18, 1.53, 44.39], [-12.46, 6.45, 43.63], [-11.25, 7.29, 44.03], [-1.08, 7.82, 44.12], [-2.55, 8.69, 43.98], [-0.58, 5.15, 43.62], [-12.42, 5.04, 42.98], [-14.07, 1.87, 42.9], [-12.62, 2.52, 42.36], [-15.24, 2.92, 42.31], [-0.96, 4.1, 42.35], [-2.58, 0.11, 42.38], [-2.52, 3.7, 42.52], [-11.73, 3.8, 42.08], [-14.22, 0.57, 41.88], [-0.81, 5.06, 41.07], [-2.93, 8.53, 40.88], [-12.17, 8.08, 40.79], [-11.88, 4.35, 40.58], [-13.74, 8.55, 40.64], [-14.65, 7.18, 40.69], [-1.99, 7.29, 40.38], [-0.66, 6.39, 40.18], [-2.6, 0.97, 39.99], [-13.98, 0.48, 39.24], [-12.07, 3.92, 39.03], [-13.41, 3.04, 38.83], [-3.08, 3.09, 38.61], [-2.15, 1.77, 38.66], [-0.47, 5.88, 38.67], [-0.59, 2.21, 38.68], [-14.37, 1.81, 38.41], [-12.15, 5.27, 38.15], [-2.47, 0.85, 37.38], [-0.26, 6.23, 37.12], [-14.03, 6.63, 36.86], [-14.15, 1.46, 36.86], [-12.47, 6.19, 36.87], [-11.55, 7.51, 36.92], [-1.21, 7.46, 36.7], [-2.56, 8.35, 36.51], [-0.64, 4.9, 36.3], [-12.13, 5.35, 35.53], [-14.05, 1.91, 35.32], [-12.71, 2.79, 35.12], [-0.05, 2.74, 34.91], [-0.98, 4.06, 34.96], [-2.66, 8.8, 34.97], [-2.54, 3.62, 34.97], [-11.75, 4.02, 34.71], [-13.97, 0.56, 34.45], [-0.66, 4.98, 33.68], [-2.88, 8.44, 33.42], [-12.09, 8.04, 33.16], [-11.96, 4.38, 33.16], [-13.64, 8.48, 33.17], [-14.57, 7.17, 33.22], [-1.92, 7.21, 33.0], [-0.57, 6.33, 32.8], [-2.49, 0.93, 32.59], [-14.06, 0.43, 31.82], [-12.11, 3.89, 31.65], [-13.42, 2.96, 31.53], [-3.17, 3.02, 31.21], [-2.19, 1.74, 31.24], [-0.46, 5.92, 31.22], [-0.64, 2.25, 31.27], [-14.42, 1.79, 31.05], [-12.32, 5.16, 30.68], [-2.44, 0.81, 29.97], [-0.2, 6.35, 29.7], [-13.97, 6.82, 29.46], [-14.19, 1.48, 29.48], [-12.42, 6.34, 29.61], [-11.4, 7.51, 30.0], [-1.11, 7.58, 29.19], [-2.57, 8.37, 29.01], [-0.47, 5.12, 28.66], [-11.97, 5.83, 28.11], [-13.94, 2.16, 28.03], [-12.84, 3.37, 28.24], [-0.1, 2.78, 27.62], [-1.19, 3.94, 27.84], [-2.84, 8.71, 27.51], [-2.62, 3.54, 28.54], [-11.87, 4.36, 27.4], [-13.39, 1.11, 27.0]], "relaxed_positions_A": [[-7.66, 1.48, 6.78], [-10.21, 2.95, 7.65], [-10.21, 0.01, 8.75], [-10.22, 2.95, 10.81], [-10.22, 0.0, 11.86], [-7.66, 1.47, 12.9], [-10.22, 0.0, 14.99], [-7.66, 1.47, 16.03], [-10.22, 2.95, 17.07], [-7.66, 1.47, 19.16], [-10.22, 2.95, 20.2], [-10.22, 0.06, 21.22], [-10.13, 3.32, 23.59], [-10.27, 0.38, 24.27], [-8.4, 8.19, 26.62], [-10.21, 5.9, 6.78], [-12.77, 7.37, 7.65], [-12.76, 4.43, 8.75], [-12.77, 7.37, 10.81], [-12.77, 4.42, 11.86], [-10.22, 5.9, 12.9], [-12.77, 4.42, 14.99], [-10.22, 5.9, 16.03], [-12.77, 7.37, 17.07], [-10.22, 5.9, 19.16], [-12.77, 7.37, 20.2], [-12.84, 4.39, 21.08], [-12.62, 7.36, 23.27], [-12.61, 4.64, 25.06], [-12.13, 7.77, 26.55], [-2.55, 1.48, 6.78], [-5.1, 2.95, 7.65], [-5.1, 0.01, 8.75], [-5.11, 2.95, 10.81], [-5.11, 0.0, 11.86], [-2.55, 1.47, 12.9], [-5.11, 0.0, 14.99], [-2.55, 1.47, 16.03], [-5.11, 2.95, 17.07], [-2.55, 1.47, 19.16], [-5.11, 2.95, 20.2], [-5.06, 0.06, 21.22], [-6.86, 1.83, 24.89], [-5.04, 8.45, 24.12], [-2.54, 0.87, 25.45], [-5.11, 5.9, 6.78], [-7.66, 7.37, 7.65], [-7.65, 4.43, 8.75], [-7.67, 7.37, 10.81], [-7.66, 4.42, 11.86], [-5.11, 5.9, 12.9], [-7.66, 4.42, 14.99], [-5.11, 5.9, 16.03], [-7.66, 7.37, 17.07], [-5.11, 5.9, 19.16], [-7.66, 7.37, 20.2], [-7.59, 4.42, 21.03], [-7.78, 7.5, 23.32], [-7.86, 4.94, 25.32], [-4.93, 8.33, 27.07], [-12.77, 1.48, 6.78], [-15.32, 2.95, 7.65], [-15.32, 0.01, 8.75], [-0.0, 2.95, 10.81], [0.0, 0.0, 11.86], [-12.77, 1.47, 12.9], [0.0, 0.0, 14.99], [-12.77, 1.47, 16.03], [0.0, 2.95, 17.07], [-12.77, 1.47, 19.16], [0.0, 2.95, 20.2], [-0.05, 0.06, 21.37], [-13.42, 1.59, 24.81], [0.0, 8.21, 24.3], [-10.89, 1.59, 27.22], [-15.32, 5.9, 6.78], [-2.55, 7.37, 7.65], [-2.55, 4.43, 8.75], [-2.56, 7.37, 10.81], [-2.55, 4.42, 11.86], [0.0, 5.9, 12.9], [-2.55, 4.42, 14.99], [0.0, 5.9, 16.03], [-2.55, 7.37, 17.07], [0.0, 5.9, 19.16], [-2.55, 7.37, 20.2], [-2.55, 4.34, 21.03], [-2.56, 7.08, 23.31], [-2.38, 4.37, 25.67], [-15.5, 8.55, 27.25], [-10.44, 0.86, 45.1], [-7.8, 6.63, 43.89], [-6.25, 6.9, 44.13], [-6.51, 1.51, 44.43], [-4.8, 6.44, 43.67], [-3.58, 7.28, 44.07], [-8.74, 7.81, 44.16], [-10.21, 8.68, 44.02], [-8.24, 5.14, 43.66], [-4.75, 5.03, 43.02], [-6.41, 1.86, 42.94], [-4.96, 2.51, 42.4], [-7.58, 2.91, 42.35], [-8.62, 4.09, 42.39], [-10.23, 0.1, 42.42], [-10.18, 3.69, 42.56], [-4.07, 3.79, 42.12], [-6.55, 0.55, 41.92], [-8.47, 5.05, 41.11], [-10.59, 8.52, 40.92], [-4.5, 8.07, 40.83], [-4.22, 4.34, 40.61], [-6.07, 8.54, 40.68], [-6.98, 7.17, 40.73], [-9.65, 7.28, 40.42], [-8.32, 6.38, 40.22], [-10.26, 0.96, 40.03], [-6.32, 0.47, 39.28], [-4.4, 3.91, 39.06], [-5.74, 3.03, 38.87], [-10.74, 3.08, 38.65], [-9.81, 1.76, 38.7], [-8.13, 5.87, 38.71], [-8.25, 2.2, 38.72], [-6.7, 1.8, 38.45], [-4.49, 5.26, 38.19], [-10.13, 0.83, 37.42], [-7.91, 6.22, 37.16], [-6.37, 6.62, 36.9], [-6.49, 1.45, 36.9], [-4.81, 6.18, 36.91], [-3.88, 7.5, 36.96], [-8.87, 7.45, 36.74], [-10.22, 8.34, 36.55], [-8.3, 4.89, 36.34], [-4.47, 5.34, 35.57], [-6.39, 1.9, 35.36], [-5.04, 2.78, 35.16], [-7.71, 2.73, 34.95], [-8.64, 4.05, 35.0], [-10.32, 8.79, 35.01], [-10.2, 3.61, 35.01], [-4.08, 4.01, 34.75], [-6.3, 0.55, 34.49], [-8.32, 4.97, 33.72], [-10.53, 8.43, 33.46], [-4.42, 8.03, 33.2], [-4.3, 4.37, 33.19], [-5.98, 8.47, 33.21], [-6.91, 7.15, 33.26], [-9.57, 7.2, 33.04], [-8.23, 6.32, 32.84], [-10.15, 0.92, 32.63], [-6.32, 0.43, 31.85], [-4.45, 3.86, 31.69], [-5.82, 3.01, 31.6], [-10.72, 3.13, 31.29], [-9.84, 1.78, 31.29], [-8.08, 5.82, 31.3], [-8.27, 2.13, 31.25], [-6.71, 1.77, 31.05], [-4.56, 5.18, 30.77], [-10.31, 1.01, 29.95], [-7.9, 6.46, 29.83], [-6.33, 6.7, 29.49], [-6.31, 1.51, 29.52], [-4.79, 6.17, 29.54], [-3.81, 7.44, 29.57], [-8.7, 7.86, 29.82], [-10.19, 8.35, 29.33], [-8.57, 5.55, 28.66], [-4.5, 5.36, 28.16], [-6.53, 2.08, 28.01], [-5.1, 2.87, 27.64], [-7.78, 3.13, 28.13], [-8.68, 4.35, 27.56], [-10.33, 8.38, 27.76], [-10.27, 3.88, 27.56], [-3.9, 3.94, 27.65], [-6.79, 0.92, 26.98], [-2.77, 0.86, 45.1], [-0.14, 6.63, 43.89], [-13.91, 6.9, 44.13], [-14.17, 1.51, 44.43], [-12.46, 6.44, 43.67], [-11.24, 7.28, 44.07], [-1.07, 7.81, 44.16], [-2.55, 8.68, 44.02], [-0.58, 5.14, 43.66], [-12.41, 5.03, 43.02], [-14.07, 1.86, 42.94], [-12.62, 2.51, 42.4], [-15.24, 2.91, 42.35], [-0.96, 4.09, 42.39], [-2.57, 0.1, 42.42], [-2.52, 3.69, 42.56], [-11.73, 3.79, 42.12], [-14.21, 0.55, 41.92], [-0.81, 5.05, 41.11], [-2.93, 8.52, 40.92], [-12.17, 8.07, 40.83], [-11.88, 4.34, 40.61], [-13.73, 8.54, 40.68], [-14.64, 7.17, 40.73], [-1.99, 7.28, 40.42], [-0.66, 6.38, 40.22], [-2.6, 0.96, 40.03], [-13.98, 0.47, 39.28], [-12.06, 3.91, 39.06], [-13.41, 3.03, 38.87], [-3.08, 3.08, 38.65], [-2.15, 1.76, 38.7], [-0.47, 5.87, 38.71], [-0.59, 2.2, 38.72], [-14.36, 1.8, 38.45], [-12.15, 5.26, 38.19], [-2.47, 0.83, 37.42], [-0.25, 6.22, 37.16], [-14.03, 6.62, 36.9], [-14.15, 1.45, 36.9], [-12.47, 6.18, 36.91], [-11.54, 7.5, 36.96], [-1.21, 7.45, 36.74], [-2.55, 8.34, 36.55], [-0.64, 4.89, 36.34], [-12.13, 5.34, 35.57], [-14.05, 1.9, 35.36], [-12.71, 2.78, 35.16], [-0.05, 2.73, 34.95], [-0.98, 4.05, 35.0], [-2.65, 8.79, 35.01], [-2.54, 3.61, 35.01], [-11.74, 4.01, 34.75], [-13.96, 0.55, 34.49], [-0.66, 4.97, 33.72], [-2.87, 8.43, 33.46], [-12.08, 8.03, 33.2], [-11.96, 4.37, 33.19], [-13.64, 8.47, 33.21], [-14.57, 7.15, 33.26], [-1.91, 7.2, 33.04], [-0.57, 6.32, 32.84], [-2.49, 0.92, 32.63], [-14.05, 0.41, 31.86], [-12.1, 3.86, 31.68], [-13.42, 2.93, 31.61], [-3.15, 3.02, 31.26], [-2.18, 1.73, 31.28], [-0.47, 5.89, 31.27], [-0.62, 2.21, 31.28], [-14.4, 1.77, 31.07], [-12.31, 5.12, 30.71], [-2.48, 0.79, 30.02], [-0.19, 6.32, 29.75], [-13.97, 6.81, 29.57], [-14.11, 1.49, 29.52], [-12.42, 6.32, 29.66], [-11.39, 7.48, 30.06], [-1.12, 7.55, 29.28], [-2.55, 8.36, 29.03], [-0.46, 5.07, 28.74], [-12.02, 5.83, 28.15], [-13.87, 2.12, 28.04], [-12.73, 3.31, 28.17], [-0.04, 2.75, 27.65], [-1.15, 3.91, 27.85], [-2.66, 8.76, 27.51], [-2.58, 3.48, 28.55], [-11.83, 4.41, 27.37], [-13.39, 1.01, 27.04]], "largest_force_eV_per_A": 0.06}, "notes_on_the_results": {"warnings": ["Alone, the slab of SiO₂ has states deep in its gap, as a face that isn't fully reconstructed does. Its bare levels, the dipole and the work may therefore be far from a real surface's, and so may the line-up where the crystals hardly bond.", "The joined cell has rearranged, moving an atom of Na in Na₂Te by 3.2 Å, and another search could end elsewhere.", "The crystals have begun to react or mix, and the values include that. These atoms have lost at least half of their shortest bonds to their own crystal, and are bonded to the other: 3 Na of Na₂Te (from Te to O) and 1 Te of Na₂Te (from Na to Si).", "Alone, the slab of SiO₂ has rearranged, moving an atom of Si by 1.6 Å. Its bare levels are that slab's, and the work is measured against it."]}, "run_times": ["structure search with the learned potential PET-MAD and D3 (270 atoms): 1,110 s on 16 vCPUs (AMD EPYC).", "r²SCAN+rVV10 potentials and edges of a bulk crystal in our DFT code, 2 runs (3 to 36 atoms): 5 to 17 s each on 16 vCPUs (AMD EPYC, Intel Xeon).", "HSE06 band edges of a bulk crystal in our DFT code (3 atoms): 6 s on 16 vCPUs (AMD EPYC).", "HSE06 band edges of a bulk crystal in our DFT code (36 atoms): 9 s on 60 vCPUs (AMD EPYC).", "r²SCAN+rVV10 relaxation of a slab in our DFT code, 6 runs (90 to 270 atoms): 80 to 3,954 s each on 16 vCPUs (Intel Xeon).", "r²SCAN+rVV10 single point of a slab in our DFT code, 2 runs (270 atoms): 193 to 215 s each on 60 vCPUs (Intel Xeon).", "r²SCAN+rVV10 single point of a slab in our DFT code, 3 runs (90 to 180 atoms): 161 to 191 s each on 16 vCPUs (Intel Xeon)."]}